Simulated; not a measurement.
{"property": "segregation of a dopant, solute or vacancy to a planar fault", "host": "GaN", "host_structure": "wurtzite", "fault": "I1 stacking fault on (0 0 0 1)", "guest": "Te on a site of N, at a charge of +1", "series": ["Guests on sites of N at the I1 stacking fault on (0 0 0 1) in wurtzite GaN"], "definition": "A segregation energy is that of the cell with the guest at a site, less that with it at the reference, 11.3 Å from the fault's middle. A negative one means that the fault binds the guest. The cell has a uniform background of opposite charge, and no free carriers. The record is for this charge alone, which needn't be the stable one. The fault is polar: in r²SCAN an electron's potential energy steps by −0.092 eV across it, as the height rises towards the cation face. So a positive guest lies 0.092 eV higher anywhere above the fault, until free carriers screen the step. Its energies are shifted to count from the crystal on the other side, with the repeated cell's own field taken out. Every method takes r²SCAN's step, so they agree more than they otherwise would.", "method": "r²SCAN, with plane waves and PAW, in a fixed periodic cell of 216 sites, in which the faults lie 23 Å apart and the guest 11.0 Å from its images. The learned potential PET-MAD, which knows no charge, relaxed 24 starts, with the guest or its neighbours pushed off each site. r²SCAN relaxed every atom, from each ideal site, shaken and without symmetry. The plane waves faded out smoothly about a cutoff of 510 eV, with Gaussian smearing of 0.01 eV, and energies are taken to zero width. The k-mesh was 2×2×1, shifted off Γ. The DFT code's search for lower electronic states ran on each final structure, and included magnetic ones. HSE06 and PBEsol repeated the main sites as single points on r²SCAN's structures, at 480 and 480 eV. The structures were scaled by 1.000 for PBEsol, which brings the pure host to that functional's own volume. There is no spin–orbit coupling, and no vibration or temperature. Neighbours are listed out to 2.37 Å, or to 1.22 times the nearest one's distance if that is more.", "known_errors": "No segregation energy has been checked against a measurement. Wider or longer cells moved ten guests' energies by 0.003 eV (3%) on average, and at most by 0.019. A search with about three times the starts, and harder shakes, changed one of 32 cases drawn at random by over 0.01 eV: an interstitial H, by 0.08. None of those guests had a lone pair.", "segregation_energy_on_the_site_nearest_the_fault's_middle_eV": {"r2SCAN": 0.004, "HSE06": -0.015, "PBEsol": 0.018}, "agreement": "The methods disagree on the sign. They span 0.033, or 268% of their mean size.", "lowest_site_near_the_fault": {"height_ang": -1.62, "segregation_energy_eV": {"r2SCAN": -0.05, "HSE06": -0.058, "PBEsol": -0.035}}, "sites": [{"height_ang": 0.98, "segregation_energy_eV": {"r2SCAN": 0.004, "HSE06": -0.015, "PBEsol": 0.018}, "r2SCAN": {"without_the_guest": {"stacking": "cubic", "neighbours_ang": "3 Ga at 1.947, 1 Ga at 1.955", "bader_charge_e": -1.66}, "neighbours_ang": "3 Ga at 2.425, 1 Ga at 2.453", "move_off_the_site_ang": 0.1, "bader_charge_e": -0.67, "gap_on_a_mesh_that_misses_the_band_edges_eV": 2.93}}, {"height_ang": -1.62, "segregation_energy_eV": {"r2SCAN": -0.05, "HSE06": -0.058, "PBEsol": -0.035}, "r2SCAN": {"without_the_guest": {"stacking": "hexagonal", "neighbours_ang": "3 Ga at 1.946, 1 Ga at 1.953", "bader_charge_e": -1.66}, "neighbours_ang": "3 Ga at 2.421, 1 Ga at 2.458", "move_off_the_site_ang": 0.06, "bader_charge_e": -0.66, "gap_on_a_mesh_that_misses_the_band_edges_eV": 2.93}}, {"height_ang": 3.57, "segregation_energy_eV": {"r2SCAN": 0.158}, "r2SCAN": {"without_the_guest": {"stacking": "hexagonal", "neighbours_ang": "3 Ga at 1.946, 1 Ga at 1.953", "bader_charge_e": -1.67}, "neighbours_ang": "3 Ga at 2.425, 1 Ga at 2.431", "move_off_the_site_ang": 0.05, "bader_charge_e": -0.67, "gap_on_a_mesh_that_misses_the_band_edges_eV": 2.89}}, {"height_ang": -4.21, "segregation_energy_eV": {"r2SCAN": 0.001}, "r2SCAN": {"without_the_guest": {"stacking": "hexagonal", "neighbours_ang": "3 Ga at 1.946, 1 Ga at 1.953", "bader_charge_e": -1.67}, "neighbours_ang": "3 Ga at 2.426, 1 Ga at 2.455", "move_off_the_site_ang": 0.09, "bader_charge_e": -0.68, "gap_on_a_mesh_that_misses_the_band_edges_eV": 2.97}}, {"height_ang": -9.39, "segregation_energy_eV": {"r2SCAN": -0.001}, "r2SCAN": {"without_the_guest": {"stacking": "hexagonal", "neighbours_ang": "3 Ga at 1.946, 1 Ga at 1.953", "bader_charge_e": -1.67}, "neighbours_ang": "3 Ga at 2.426, 1 Ga at 2.454", "move_off_the_site_ang": 0.09, "bader_charge_e": -0.68, "gap_on_a_mesh_that_misses_the_band_edges_eV": 3.0}}, {"height_ang": 11.35, "role": "the reference", "stands_at_eV": 0.092, "r2SCAN": {"without_the_guest": {"stacking": "hexagonal", "neighbours_ang": "3 Ga at 1.946, 1 Ga at 1.953", "bader_charge_e": -1.67}, "neighbours_ang": "3 Ga at 2.426, 1 Ga at 2.454", "move_off_the_site_ang": 0.09, "bader_charge_e": -0.68, "gap_on_a_mesh_that_misses_the_band_edges_eV": 2.98}}], "clean_fault_r2SCAN": {"energy_mJ_per_m2": 25.0, "expansion_along_the_normal_ang": 0.005, "volume_for_each_site_ang3": 11.38}, "perfect_crystal_r2SCAN": {"space_group": "P6_3mc (186)", "unstrained_cell_to_which_the_indices_refer": {"a_ang": 3.184, "b_ang": 3.184, "c_ang": 5.184, "alpha": 90.0, "beta": 90.0, "gamma": 120.0}, "bulk_modulus_at_fixed_shape_and_sites_GPa": 197, "unstrained_gap_eV": 2.37}, "structures_r2SCAN": {"about": "The atoms are those nearest the guest, in Å from it, with z along the fault's normal.", "cell_ang": [[9.551, -5.514, 0.0], [0.0, 11.029, 0.0], [-1.592, 0.919, 23.334]], "at_a_height_of_0.98_ang": ["Te 0.000 0.000 0.000", "Ga 0.000 -2.255 0.890", "Ga 1.953 1.128 0.890", "Ga -1.953 1.128 0.890", "Ga 0.000 0.000 -2.453", "N 1.658 -0.957 -2.613", "N -1.658 -0.957 -2.614", "N 0.000 1.915 -2.614", "N 1.646 2.844 0.094", "N 3.287 0.004 0.094", "N -1.640 -2.848 0.094", "N 1.640 -2.848 0.094", "N -3.287 0.004 0.094", "N -1.647 2.844 0.094", "Ga 0.000 0.000 3.316", "N 0.000 -1.899 2.777", "N 1.645 0.950 2.777", "N -1.645 0.950 2.776"], "at_the_reference": ["Te 0.000 0.000 0.000", "Ga -1.954 1.128 0.891", "Ga 0.000 -2.256 0.891", "Ga 1.954 1.128 0.891", "Ga 0.000 0.000 -2.454", "N 0.000 -1.912 -2.633", "N 1.655 0.956 -2.633", "N -1.656 0.956 -2.633", "N 1.654 2.838 0.083", "N 3.285 0.013 0.083", "N -1.631 -2.851 0.083", "N 1.631 -2.851 0.083", "N -3.285 0.013 0.083", "N -1.654 2.838 0.083", "Ga 0.000 0.000 3.312", "N -1.645 0.949 2.772", "N 1.644 0.949 2.772", "N 0.000 -1.899 2.772"]}, "run_times": ["r²SCAN relaxation of the perfect crystal, in the DFT code (4 atoms): 12 s on 8 vCPUs (AMD EPYC).", "r²SCAN relaxation of a fault, with single points of it and of the perfect crystal, in the DFT code, 2 runs (18 to 38 atoms): 34 to 127 s each on 16 vCPUs (AMD EPYC).", "a search of a guest's sites and forms on the learned potential PET-MAD (216 atoms): 168 s on 16 vCPUs (Intel Xeon).", "r²SCAN runs of the wide cell without a guest, in the DFT code, 2 runs (216 atoms): 43 to 105 s each on 16 vCPUs (AMD EPYC, Intel Xeon).", "r²SCAN relaxation and single point of a guest at one site, in the DFT code, 6 runs (216 atoms): 390 to 2,621 s each on 16 vCPUs (AMD EPYC, Intel Xeon).", "HSE06 single points on r²SCAN's structures, in the DFT code (216 atoms): 3,208 s on 32 vCPUs (AMD EPYC 9755).", "PBEsol search for the perfect crystal's volume, in the DFT code (4 atoms): 4 s on 8 vCPUs (AMD EPYC).", "PBEsol single points on r²SCAN's structures, in the DFT code, 3 runs (216 atoms): 155 to 357 s each on 16 vCPUs (AMD EPYC, AMD EPYC 9755)."]}